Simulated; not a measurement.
{"formula": "Zr2CO", "space_group": "R-3m", "property": "Bader charges", "method": {"name": "r²SCAN, with Bader's analysis of the density", "program": "our DFT code", "known_error": "In our tests on over 100 crystals, our DFT code's and VASP's mean charges of an element differed by 0.01 e in the median, and by about 0.3 e at most, in perchlorates, where our DFT code's match a calculation with all the electrons."}, "notes": ["A Bader charge is not an oxidation state: in a salt it's usually smaller, and in an alloy it also counts how the atoms share the space.", "Our own script averages the atoms' charges, and gives any maximum of the density on a bond between two like atoms of a non-metal or metalloid to those atoms.", "Electrons between the atoms, as in an electride, count as an atom's unless the density has a maximum there."], "caution": "The crystal's structure or ground state is in some doubt; see the notes after the results.", "values": {"mean_charges_e": {"Zr": 1.88, "C": -2.24, "O": -1.52}, "mean_basin_volumes_Å3": {"Zr": 12.2, "C": 13.8, "O": 12.5}}, "structure": {"cell": {"a": 3.281, "c": 16.289}, "sites": [["Zr", "6c", 0, 0, 0.2568], ["C", "3a", 0, 0, 0], ["O", "3b", 0, 0, 0.5]], "relaxed_in": "r²SCAN", "starting_structure": "a guess, made by putting other elements into another crystal's structure, and relaxing or resizing it with learned potentials"}, "ground_state": {"method": "r²SCAN", "program": "our DFT code", "energy_above_hull_meV_per_atom": 27, "magnetic_order": "none"}, "repeats": [{"of": "Bader's analysis", "report": ["The program critic2 divided VASP's r²SCAN density of our DFT code's structure among the atoms by Bader's method.", "Bader charges, in e, as each element's mean: Zr +1.86, C −2.20 and O −1.51."]}], "notes_on_the_results": {"notes": ["The remaining notes are on the crystal's structure and ground state.", "Learned potentials relaxed some other structures of this formula and put them higher, and DFT didn't calculate them, so one may still be lower."]}, "run_times": {"this_property": ["Our DFT code, r²SCAN single point with Bader charges (4 atoms, 4,000 k-points): 18 s on 4 vCPUs (AMD EPYC)."]}}